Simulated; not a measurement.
{"property": "nucleation of a metal on a surface: a small cluster", "metal": "Rh", "atoms": 3, "substrate": "Si(110), with one H on each top Si atom", "series": ["Rh clusters on Si(110), with one H on each top Si atom, by the number of atoms", "Clusters of 3 atoms on Si(110), with one H on each top Si atom, by the metal", "Clusters of 3 Rh atoms, by the substrate"], "slab": "The slab was cut from the bulk crystal, with 5 atomic layers and an H-capped back. The lowest layer and its H are held. Its cell has 84 atoms.", "method": "Plane-wave PAW DFT, with a dipole correction, a 2×2 k-mesh shifted off Γ and 0.03 eV of Gaussian smearing, from which the energies are extrapolated to none. r²SCAN+rVV10 (cutoff 510 eV) chose the structures. PBEsol (510 eV) and rev-vdW-DF2 (510 eV) relaxed those again wherever they give a value, with no wider search. All are on r²SCAN+rVV10's lattice. In the DFT code each final energy had a search for lower electronic states with collinear spins, which doesn't try every magnetic order. There is no spin–orbit, zero-point or thermal term, and no vibrations were calculated. The free atom is in each method's lowest state, which needn't be the real atom's.", "search": "The learned potentials PET-MAD-S v1.6.0 and PET-OMat-S v1.0.0 (with D3) and a third one relaxed 594 random, grown and altered starts, some of them as deep as the lone adatom, and any that split or came within 4.3 Å of its periodic image was dropped. r²SCAN+rVV10 at 450 eV on a 1×1 k-mesh shifted off Γ began to relax 14 of their low structures, and went on with 8, of which 3 had the full settings. A potential also chose some of the relaxations' steps, but every structure here ends on DFT's own forces (at most 0.06 eV/Å, or 0.08 in the other relaxed methods). The lone adatom was relaxed from a structure that another search had found.", "definitions": "On the learned potentials most of this metal's clusters break bonds of this surface, so flat and heaped ones aren't compared. The energies are of the lowest structure that was met by relaxing clusters onto the surface, and include any reaction, so the binding against free atoms is only a lower bound. A positive binding is a gain.", "known_errors": "This method missed our own marks against measurements. In r²SCAN+rVV10, dimers' binding on metals had a median error of 47% (0.09 eV; always guessing the measured median gives 34%), too strong in 6 of 14, with the right sign in 10 of 11 changes over 0.1 eV. Lone atoms' binding, nearly all on metals, had a median error of 26% (0.53 eV; always guessing the measured median gives 15%), too strong in 21 of 26, with the right sign in 48 of 62 changes over 0.1 eV. Whether the flat cluster of six is the lower gave the observed wetting in 50 of 59 pairs, and wrongly said 'wets' in 9 and 'does not wet' in 0, while guessing that metals alone are wetted gets 50. No nitride, silica or passivated face was among these. A search of twice the effort from another seed, on 5 random pairs of this sort, ended over 0.1 eV lower for 3 of 10 structures and as much higher for 1 (by at most 0.6 eV, or 4% of that one's binding against free atoms).", "doubts": ["Some of these results are doubtful; see the notes after them."], "energies_eV": {"binding per atom, against lone adatoms": {"r²SCAN+rVV10": 0.56, "PBEsol": 0.56, "rev-vdW-DF2": 0.62}, "energy per atom over the bulk metal": {"r²SCAN+rVV10": 0.6, "PBEsol": 0.28, "rev-vdW-DF2": 0.69}, "binding per atom, against free atoms": {"r²SCAN+rVV10": 5.19, "PBEsol": 6.39, "rev-vdW-DF2": 5.42}}, "agreement_on_the_sign": {"binding per atom, against lone adatoms": "all 3 methods agree"}, "structures_in_r²SCAN+rVV10": {"surface_cell_ang": [[11.53, 0.0], [0.0, 10.87]], "lowest": {"shape": "planar", "distances_between_neighbours_ang": [2.74, 2.81], "each_atom's_nearest_in_the_slab_ang": ["Si 2.35, Si 2.41, Si 2.44, Si 2.45, Si 2.46, Si 2.56", "Si 2.41, Si 2.42, Si 2.52, Si 2.56, Si 2.59, Si 2.60", "Si 2.31, Si 2.31, Si 2.38, Si 2.44, Si 2.50, Si 2.50"], "heights_over_the_clean_slab's_highest_atom_but_H_ang": [-4.04, -3.57, -4.49], "slab_bonds_parted": {"Si–Si": 1}, "largest_move_of_a_slab_atom_but_H_ang": 0.46, "atoms'_Hirshfeld_moments_muB": [0.1, 0.2, 0.1], "moment_of_the_cell_muB": 1.0, "highest_filled_and_lowest_empty_level_on_the_mesh_from_the_vacuum_eV": [-4.57, -4.35], "binding_within_the_cluster_lifted_off_and_frozen_eV": 3.53, "binding_of_that_frozen_cluster_to_the_slab_eV": 12.04, "distance_to_its_periodic_image_ang": 7.8, "atoms_from_its_middle_ang": ["Rh -1.94 0.59 0.00", "Rh 0.12 -1.26 0.46", "Rh 1.83 0.67 -0.46"], "nearest_slab_atoms_ang": ["Si 2.17 -1.30 -1.62", "Si -0.14 0.39 -1.64", "Si -3.99 1.73 0.21", "Si 0.04 1.80 0.64", "Si 2.10 -2.62 0.27", "Si -1.92 -2.55 0.23", "Si 3.94 1.65 0.25", "Si -1.90 -1.18 -1.70", "Si -1.99 3.05 0.21", "Si 3.95 0.31 -1.72", "Si 1.97 3.08 0.21", "Si 0.09 0.31 2.43", "Si -3.83 0.31 -1.71", "Si 2.01 -1.11 2.17", "Si -1.84 -1.10 2.15", "Si 0.07 -3.86 0.25", "Si -3.77 0.30 2.10", "Si 3.93 0.27 2.15"]}}, "lone_adatom": {"binding_against_the_free_atom_eV": {"r²SCAN+rVV10": 4.63, "PBEsol": 5.83, "rev-vdW-DF2": 4.81}, "in_r²SCAN+rVV10": {"each_atom's_nearest_in_the_slab_ang": ["Si 2.44, Si 2.44, Si 2.44, Si 2.47, Si 2.67, Si 2.67"], "heights_over_the_clean_slab's_highest_atom_but_H_ang": [-3.74], "largest_move_of_a_slab_atom_but_H_ang": 0.15, "atoms'_Hirshfeld_moments_muB": [0.4], "moment_of_the_cell_muB": 1.0, "highest_filled_and_lowest_empty_level_on_the_mesh_from_the_vacuum_eV": [-4.68, -4.49]}}, "free_atom's_unpaired_electrons": {"r²SCAN+rVV10": 3.0, "PBEsol": 3.0, "rev-vdW-DF2": 3.0, "HSE06+D3(BJ)": 3.0}, "bulk_metal_cohesive_energy_eV": {"r²SCAN+rVV10": 5.79, "PBEsol": 6.67, "rev-vdW-DF2": 6.11}, "clean_slab_in_r²SCAN+rVV10": {"band_edges_from_the_vacuum_on_a_2x2_mesh_through_Gamma_eV": [-4.82, -3.58]}, "other_runs": "Those of the lone adatom, the clean slab and the other references are in this pair's record of two atoms, and each smaller cluster's in its own.", "notes_on_the_results": {"doubts": ["The lone adatom lies 3.7 Å below the slab's highest atom but H, and so in the surface or a hollow of it.", "An atom of the lowest cluster of 2 lies 3.8 Å below the slab's highest atom but H, and so in the surface or a hollow of it.", "An atom of the lowest cluster lies 4.5 Å below the slab's highest atom but H, and so in the surface or a hollow of it.", "The cluster that the energies use lies wholly beneath the slab's top layer, so they say nothing of how the metal binds to this surface or wets it.", "On the learned potentials, bonds of the slab parted under 100% of the clusters of four that were let down on it. Such structures are many, so a lower one may well have been missed, for the lone adatom too."]}, "run_times": ["relaxations with a learned potential, and not DFT, 2 runs (87 atoms): 13 to 25 s each on one shared H100.", "search for a cluster's structures on the learned potential PET-MAD-S v1.6.0 (87 atoms): 1,485 s on 8 vCPUs (AMD EPYC).", "search for a cluster's structures on the learned potential PET-OMat-S v1.0.0 (87 atoms): 591 s on 8 vCPUs (Intel Xeon).", "r²SCAN+rVV10 points of a first look at a cluster, in the DFT code, 6 runs (87 atoms): 120 to 290 s each on 8 vCPUs (AMD EPYC 9755, Intel Xeon).", "r²SCAN+rVV10 points of a first look at a cluster (first steps chosen on PET-MAD-S v1.6.0, corrected to them), in the DFT code (87 atoms): 318 s on 8 vCPUs (Intel Xeon).", "r²SCAN+rVV10 points of a first look at a cluster (first steps chosen on PET-OMat-S v1.0.0, corrected to them), in the DFT code (87 atoms): 193 s on 8 vCPUs (Intel Xeon).", "r²SCAN+rVV10 points that relax a cluster (first steps chosen on PET-OMat-S v1.0.0, corrected to them), in the DFT code (87 atoms): 43 s on 8 vCPUs (AMD EPYC).", "r²SCAN+rVV10 points that relax a cluster, in the DFT code, 2 runs (87 atoms): 118 to 162 s each on 8 vCPUs (AMD EPYC 9755, Intel Xeon).", "r²SCAN+rVV10 points that relax a cluster (first steps chosen on PET-MAD-S v1.6.0, corrected to them), in the DFT code (87 atoms): 299 s on 8 vCPUs (Intel Xeon).", "r²SCAN+rVV10 points that relax a cluster, with the search for lower states (first steps chosen on PET-OMat-S v1.0.0, corrected to them), in the DFT code (87 atoms): 262 s on 16 vCPUs (AMD EPYC).", "r²SCAN+rVV10 points that relax a cluster, with the search for lower states, in the DFT code (87 atoms): 218 s on 16 vCPUs (AMD EPYC).", "search for a cluster's structures at the lone adatom's depth, on the learned potential PET-MAD-S v1.6.0, 2 runs (87 atoms): 123 to 150 s each on 16 vCPUs (AMD EPYC).", "search for a cluster's structures at the lone adatom's depth, on the learned potential PET-OMat-S v1.0.0, 2 runs (87 atoms): 56 to 102 s each on 16 vCPUs (AMD EPYC, Intel Xeon).", "r²SCAN+rVV10 points of a first look at a cluster (first steps chosen on PET-MAD-S v1.6.0, corrected to them), in the DFT code, 3 runs (87 atoms): 20 to 37 s each on one H100.", "r²SCAN+rVV10 points of a first look at a cluster (first steps chosen on PET-OMat-S v1.0.0, corrected to them), in the DFT code, 3 runs (87 atoms): 17 to 29 s each on one H100.", "r²SCAN+rVV10 points that relax a cluster (first steps chosen on PET-MAD-S v1.6.0, corrected to them), in the DFT code, 2 runs (87 atoms): 21 to 27 s each on one H100.", "r²SCAN+rVV10 points that relax a cluster (first steps chosen on PET-OMat-S v1.0.0, corrected to them), in the DFT code, 2 runs (87 atoms): 29 to 36 s each on one H100.", "r²SCAN+rVV10 points that relax a cluster, with the search for lower states (first steps chosen on PET-OMat-S v1.0.0, corrected to them), in the DFT code (87 atoms): 30 s on one H100.", "PBEsol points that relax a cluster, with the search for lower states (first steps chosen on PET-OMat-S v1.0.0, corrected to them), in the DFT code (87 atoms): 24 s on one H100.", "rev-vdW-DF2 points that relax a cluster, with the search for lower states (first steps chosen on PET-OMat-S v1.0.0, corrected to them), in the DFT code (87 atoms): 48 s on one H100.", "r²SCAN+rVV10 single points of a cluster lifted off its slab, with the search for lower states, in the DFT code (3 atoms): 43 s on one H100."]}